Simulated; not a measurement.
{"formula": "TlRu2(P2O7)2", "space_group": "P-1", "property": "effective masses", "method": {"name": "r²SCAN without spin–orbit coupling or phonons, as the bare bands' conductivity masses, averaged over each edge's carriers at 300 K", "program": "The DFT code and BoltzTraP2 26.3.1"}, "notes": ["A carrier's mass is the harmonic mean over directions.", "The distance to the next band is the least at one k-point, among the states within 0.1 eV of the edge.", "Spin–orbit coupling on its heavy atoms can change the masses markedly.", "The moments are held in their order, which a real crystal may have lost at 300 K. Another order, even of nearly the same energy, can halve or double a heavy mass.", "Values are capped at 50 mₑ. A heavier mass is only rough, and the interpolation's noise can make it far too light.", "The remaining notes are on the crystal's structure and ground state.", "The ground state's band edges weren't searched for again with spin–orbit coupling, so its gap with that may be too wide. The ground state's two gaps alone don't show whether spin–orbit coupling has inverted the bands.", "The magnetic orders were compared without spin–orbit coupling, which is strong on Ru, and can change which is lowest.", "r²SCAN can choose the wrong magnetic order, or give one to a crystal that really has none."], "caution": "Some of these results are doubtful; see the notes after them.", "structure": {"cell": {"a": 4.814, "b": 7.267, "c": 7.903, "alpha": 91.07, "beta": 92.34, "gamma": 105.42}, "sites": [["Tl", "1a", 0, 0, 0], ["Ru", "1b", 0, 0, 0.5], ["Ru", "1e", 0.5, 0.5, 0], ["P", "2i", 0.0272, 0.618, 0.751], ["P", "2i", 0.383, 0.7553, 0.3098], ["O", "2i", 0.0963, 0.8022, 0.6604], ["O", "2i", 0.1227, 0.3653, 0.0828], ["O", "2i", 0.1898, 0.5485, 0.3609], ["O", "2i", 0.1981, 0.8963, 0.3137], ["O", "2i", 0.3021, 0.5568, 0.7901], ["O", "2i", 0.3647, 0.2028, 0.5633], ["O", "2i", 0.4636, 0.7384, 0.1236]], "relaxed_in": "r²SCAN", "starting_structure": "a guess, made by putting other elements into another crystal's structure, and relaxing or resizing it with learned potentials"}, "values": {"electron_mass_mₑ": 13, "electron_masses_by_direction_mₑ": {"at 24° from [11−1]": 7.4, "at 12° from [1−1−1]": 13, "at 26° from the normal to the bc plane": "over 50"}, "electron_density_of_states_mass_mₑ": 12, "effective_density_of_conduction_states_at_300_K_per_cm3": 9.8e+20, "distance_to_the_next_conduction_band_of_its_spin_eV": 0.0, "hole_mass_mₑ": 4.2, "hole_masses_by_direction_mₑ": {"at 3° from [11−1]": 1.7, "at 19° from [1−1−1]": 12, "at 28° from [111]": 28}, "hole_density_of_states_mass_mₑ": 4.5, "effective_density_of_valence_states_at_300_K_per_cm3": 2.4e+20, "distance_to_the_next_valence_band_of_its_spin_eV": 0.01}, "ground_state": {"method": "r²SCAN", "program": "dft", "energy_above_hull_meV_per_atom": 0, "magnetic_order": "antiferromagnetic", "kind_of_order_is_decided_in_this_method": false}, "notes_on_the_results": {"notes": ["Electrons: 7.36 mₑ at 24° from [11−1], 13.3 at 12° from [1−1−1] and 51 at 26° from the normal to the bc plane, with a harmonic mean of 13.0. Their density-of-states mass, with all bands and valleys, is 11.6 mₑ. At the edge's own wavevector, the next band of its spin lies 0.06 eV higher. Among the states within 0.1 eV of the edge, that vertical distance falls to zero.", "The gap of these bands, 0.12 eV, is well under HSE06's, 1.05, but HSE06 can overstate the gaps of such compounds, so either may be the nearer.", "The real crystal may be a metal, without these band edges.", "The magnetic cell is twice as large as the crystal's primitive cell. That folds the bands, so the next band can be the same one, brought from another wavevector.", "The remaining notes are on the crystal's structure and ground state.", "Without a U, the gap in r²SCAN of a compound with moments on an open d shell can be several times too narrow."], "on_the_method": {"known_error": "We have no test on magnets or on bands as narrow as its electrons' and holes', whose masses depend strongly on the functional, and whose real carriers often hop as small polarons."}}, "run_times": {"this_property": ["r²SCAN single point with band energies, 6 runs (42 atoms, 180 k-points, spin-polarised): from 69 s (bands at 1 k-point) to 12 min (bands at 320 k-points) on 16 vCPUs, summing to 37 min.", "BoltzTraP2, band interpolation and Boltzmann transport (42 atoms, 10 bands, 478 irreducible k-points): 7 s on 4 vCPUs (AMD EPYC).", "Together these used 9.9 vCPU-hours."]}}